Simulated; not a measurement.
{"reaction": "MoO2F2 + CH3CH(CH3)OH → MoO2(CH3CH(CH3)O)F + HF", "what": "Protolysis in the gas: the CH3CH(CH3)O of CH3CH(CH3)OH takes the place of F on Mo, and that leaves with its H.", "abbreviations": {"CH3CH(CH3)O": "isopropoxide"}, "about": "One reaction of two uncharged molecules in the gas. The first is a precursor for atomic layer or chemical vapour deposition, a fragment of one or the product of its earlier exchanges, and the other a co-reactant, etchant, by-product or radical that it may meet. Such reactions run where doses overlap, and are only analogues of those on a surface. The reaction was listed by rule, so the same pair may react faster in another way, and its molecules may never have been made. Each is taken as a monomer, though some, such as BH3 and many of Al's, dimerise. Formulas show which atoms are joined, and no multiple bonds.", "method": {"program": "PySCF 2.15.1, in Gaussian basis sets with density fitting. Elements beyond Kr have scalar-relativistic core potentials, and lighter ones no relativity.", "search": "The learned potential OrbMol-v2 searched each molecule's shapes, conformers and spins. It sought the path from random guesses with the bonds half made, and by drawing the free molecules together, and followed each saddle down on both sides. Isomers of one complex are taken to interconvert freely.", "structures": "The lowest few forms of each molecule and the lowest path's saddles were relaxed in ωB97X-D3(BJ), in def2-TZVP with def2-SVP on C and H. So were that path's intermediates, and the reactants' complex and the deepest one where the potential binds them by over 34 kJ/mol, in one whole spin. That functional also gave the harmonic vibrations (by finite differences), the dipoles, the Mayer bond orders and the Hirshfeld charges, whose free atoms are spherical, spin-restricted Hartree–Fock ones.", "energies": "Single points on those structures in def2-TZVPD, with no counterpoise correction. ωB97M-V is the main method, and each molecule has the spin that is lowest in it. Open shells are unrestricted, and so is a singlet saddle, pair's complex or molecule with a partly filled d shell, where ωB97X-D3(BJ) finds that lower. Those states were tested for stability only in that functional, from which the others start. The d⁰ molecules of Cr, Ru and Os were tested too, unless a doubt says otherwise, but are taken as open shells only where all four functionals prefer that by 8 kJ/mol or more, since exact exchange favours it. Other singlet molecules are restricted and untested. r²SCAN has no exact exchange, and usually puts barriers too low. Spin–orbit coupling is left out, but for the levels of free O, OH and halogen atoms, which are from separate first-order PBE0 runs in our DFT code.", "CCSD(T)": "On restricted Hartree–Fock orbitals with a frozen core, in def2-TZVPP, plus MP2's change on going to def2-QZVPP. It isn't extrapolated to a complete basis. Transition metals' outer s and p shells, and the d shells of Ga to Br and In to I, are correlated in these valence bases with no counterpoise correction, which overbinds their saddles and complexes (by up to 26 kJ/mol, or 39%, in a few tests in MP2).", "thermal_terms": "Ideal gases at 1 bar, of rigid rotors with unscaled harmonic vibrations, each in one conformer. The entropy of modes under about 100 cm⁻¹ is damped by Grimme's formula. All the methods share these terms.", "rates": "Transition-state theory from the free reactants over each saddle, with Eckart's tunnelling. That is in series with their meeting, as hard spheres 5 Å across, and with the products' parting, by detailed balance with such a meeting (or for a single product, with its falling apart at kT/h). They're forward rates, in the limit of high pressure, with any complex in a steady state. An error of 10 kJ/mol changes one eightfold at 300 °C. The shared entropies' error can be tenfold too, and isn't in the spread."}, "known_errors": ["Against measurements on small molecules, ωB97M-V missed three of our five marks. Its reaction enthalpies are off by 7 kJ/mol on average (8%) in 27 cases with no transition metal, which passed, and by 20 (24%) in 14 with one, which missed. Its 16 rates of abstraction are off threefold on average, which passed. Its 12 other rates are off twentyfold, and their changes between like cases by 106%, which missed. The worst are its only two of transition metals: Ti(NMe2)4 with NH3 is ten million times too slow, for no known reason, and Fe(CO)4 with H2, which changes spin, 20,000 times too fast. Its 20 activation energies are off by 7 kJ/mol (42%), which missed. In that order CCSD(T), which lacks that Ti case, is off by 6%, 16%, elevenfold, eightfold and 21%. Four more cases have no calculated rate. Nearly all the rates are of silanes and germanes, and none is of Mo, W, Ru, Rh or Ir, nor of an exchange between centres, a silylation, an addition to an oxo or a transfer of O.", "In 47 random cases with a rate, most of them small, a separate search from other random starts gave one over ten times higher in 1 (2%), by 300,000 times, and over ten times lower in 2.", "DFT refines only the potential's lowest saddle for a stage, unless that fails. "], "molecules": {"MoO2F2": {"spin": "singlet", "reacting_bonds": ["Mo–F 1.84 Å, order 0.82"], "charges_e": ["Mo +1.10"], "dipole_D": 0.82, "symmetry_number": 2}, "CH3CH(CH3)OH": {"spin": "singlet", "reacting_bonds": ["H–O 0.96 Å, order 0.98"], "dipole_D": 1.7, "symmetry_number": 1}, "MoO2(CH3CH(CH3)O)F": {"spin": "singlet", "reacting_bonds": ["Mo–O 1.84 Å, order 0.95"], "charges_e": ["Mo +1.02"], "dipole_D": 4.17, "symmetry_number": 1}, "HF": {"spin": "singlet", "reacting_bonds": ["H–F 0.93 Å, order 0.97"], "dipole_D": 1.9, "symmetry_number": 1}}, "reaction_enthalpy_at_298_K_kJ_mol": {"ωB97M-V": -0.9, "PW6B95-D3(BJ)": -5.5, "PBE0-D3(BJ)": -6.1, "r²SCAN-D4": -1.1, "CCSD(T)": -11.1, "range": "10.2 kJ/mol, of values near zero", "signs": "too near zero to tell"}, "of_which_zero_point_kJ_mol": -6.1, "reaction_entropy_at_298_K_J_mol_K": -29.3, "ωB97M-V_reaction_free_energy_at_1_bar_kJ_mol": {"100 °C": 10.7, "200 °C": 14.5, "300 °C": 18.2, "400 °C": 22.0}, "paths": [{"whole_spin": "singlet", "tries": 176, "path": "The lowest found. A lower one may exist.", "stages": [{"saddle_between": "the reactants' complex and the products' complex, by descents on the potential, whose saddle is like this one", "imaginary_mode_cm-1": "464i", "enthalpy_over_the_free_reactants_at_298_K_kJ_mol": {"ωB97M-V": 0.5, "PW6B95-D3(BJ)": 2.3, "PBE0-D3(BJ)": -3.2, "r²SCAN-D4": -9.1, "CCSD(T)": -9.5, "range": "11.8 kJ/mol, of values near zero", "signs": "differ"}, "of_which_zero_point_kJ_mol": -5.0, "entropy_at_298_K_J_mol_K": -177.5, "parting": ["Mo–F 2.23 Å, order 0.36", "H–O 1.24 Å, order 0.39"], "forming": ["Mo–O 2.00 Å, order 0.62", "H–F 1.11 Å, order 0.54"], "charge_on_the_first_reactants_atoms_e": -0.11, "structure_Å": "Mo 0.00 0.00 0.00; F -1.59 1.35 0.78; F -1.49 -1.07 -0.25; O 0.90 -0.30 -1.37; O 0.87 -0.62 1.27; C 0.70 4.21 -0.75; H 0.83 4.58 0.27; H 1.27 4.85 -1.44; H -0.37 4.29 -1.02; C 1.18 2.77 -0.87; H 1.01 2.40 -1.89; C 2.64 2.59 -0.48; H 2.92 1.53 -0.56; H 2.81 2.93 0.55; H 3.28 3.17 -1.16; O 0.37 1.96 0.01; H -0.79 2.05 0.46"}], "lowest_complexes_found": [{"what": "the reactants' complex", "enthalpy_over_the_free_reactants_at_298_K_kJ_mol": {"ωB97M-V": -67.0, "PW6B95-D3(BJ)": -64.5, "PBE0-D3(BJ)": -62.2, "r²SCAN-D4": -67.7, "range": "5.5 kJ/mol, 8% of their mean size", "signs": "agree"}, "entropy_at_298_K_J_mol_K": -173.9, "parting": ["Mo–F 1.90 Å, order 0.71", "H–O 0.97 Å, order 0.93"], "forming": ["Mo–O 2.25 Å, order 0.32", "H–F 2.17 Å, order 0.00"], "charge_on_the_first_reactants_atoms_e": -0.23}]}], "rates": {"°C": [100, 200, 300, 400], "log10_rate_constant_cm3_per_molecule_and_s": {"ωB97M-V": [-15.8, -15.8, -15.7, -15.6], "PW6B95-D3(BJ)": [-16.1, -16.0, -15.9, -15.8], "PBE0-D3(BJ)": [-15.4, -15.4, -15.4, -15.4], "r²SCAN-D4": [-14.5, -14.7, -14.9, -14.9], "CCSD(T)": [-14.5, -14.7, -14.8, -14.9], "range": [1.6, 1.3, 1.1, 0.9]}, "ωB97M-V_log10_chance_per_collision": [-6.3, -6.3, -6.3, -6.3], "ωB97M-V_limited_at_300_°C_by": "a saddle", "ωB97M-V_tunnelling_factor_at_the_highest_saddle": [1.2, 1.1, 1.1, 1.1]}, "run_times": ["search over shapes, conformers and spins, with the learned potential OrbMol-v2, 4 runs (2 to 15 atoms): 12 to 60 s each on 4 vCPUs (AMD EPYC).", "ωB97X-D3(BJ) relaxations and vibrations, and single points in four functionals, in PySCF, 2 runs (5 to 15 atoms): 117 to 1,592 s each on 8 vCPUs (AMD EPYC).", "ωB97X-D3(BJ) relaxations and vibrations, and single points in four functionals, in PySCF, 2 runs (2 to 12 atoms): 10 to 201 s each on 4 vCPUs (AMD EPYC).", "search for a reaction's path, with the learned potential OrbMol-v2, 2 runs (17 atoms): 649 to 700 s each on 16 vCPUs (AMD EPYC).", "ωB97X-D3(BJ) saddle search and vibrations, and single points in four functionals, in PySCF (17 atoms): 1,498 s on 8 vCPUs (AMD EPYC).", "ωB97X-D3(BJ) relaxation of a complex, its vibrations, and single points in four functionals, in PySCF (17 atoms): 1,725 s on 8 vCPUs (AMD EPYC).", "CCSD(T) in a triple-zeta basis, and MP2 in that and a quadruple-zeta one, in PySCF, 2 runs (15 to 17 atoms): 3,501 to 4,378 s each on 32 vCPUs (AMD EPYC, Intel Xeon).", "CCSD(T) in a triple-zeta basis, and MP2 in that and a quadruple-zeta one, in PySCF, 2 runs (5 to 12 atoms): 209 to 253 s each on 8 vCPUs (AMD EPYC, Intel Xeon).", "CCSD(T) in a triple-zeta basis, and MP2 in that and a quadruple-zeta one, in PySCF (2 atoms): 4 s on 4 vCPUs (AMD EPYC)."]}